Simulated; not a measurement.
{"material": "Pm-3m TiTc(100) on P2₁2₁2₁ As₂O₅(100)", "family": "metals on semiconductors and insulators", "design": {"substrate": "As2O5", "film": "TiTc", "fit": 1}, "method": "One abrupt interface between two stoichiometric slabs in vacuum, at 0 K, with the film strained to the substrate. Indices are on the axes of each space group's standard setting. Each crystal was relaxed beforehand in r²SCAN+rVV10 in VASP. The learned potential PET-MAD ranked its faces and endings, and with D3 chose the arrangement, and but for magnetic metals and some other magnets set the film's thinning and inner displacements and each slab's far face, which DFT holds as they are. r²SCAN+rVV10 in our DFT code (PAW, 480 eV, dipole correction) relaxed up to 6 Å on each side of the interface, and the same atoms of each slab alone, for up to three pairs of endings. The values are those of the pair with the highest work of separation less the cost of its two cuts, which is the potential's less what the bare slabs gain in DFT. Band edges are those of the unstrained bulk crystals in HSE06, plus any spin–orbit shift from r²SCAN in VASP, lined up by the atoms' potentials in each slab's middle, and followed to the interface along any field there.", "check_against_measurements": {"summary": "The barriers were compared with published measurements on 249 pairs, whatever face was measured and with a pair's two barriers related by its measured gap, and were 0.45 eV off for electrons and 0.53 for holes (root mean square), with the largest misses on wide gaps. Their differences between two substrates under one metal beat predicting none, though for electrons only narrowly without the gaps of over 5 eV, but those between two metals on one substrate didn't: they were 0.44 eV off against 0.38, though 70% of those measured at 0.2 eV or more had the right sign. The works were compared with those of 62 pairs, mostly from liquid drops on ceramics or glass and then raised by 28% (the median by which the solid metals' calculated surface energies exceed their liquids' measured surface tensions), and were 0.76 J/m² too high on average, most of all on nitrides, SiC and diamond, and their differences were worse than predicting none (1.04 against 0.54 J/m²). The dipole is unchecked. Where two metals' barriers were calculated to differ by 0.65 eV or more, the measured difference was typically a third of that, so a ranking of metals is the calculation's, and may not hold in real contacts. The 25 electron barriers that were calculated at 0.6 eV or less, with 1.5 eV or more for holes, were 0.5 eV too low on average. About a fifth of the library was added after this comparison: most of its magnets, ordered alloys and semimetals, every crystal of over 24 atoms, and those with Pr, Nd or a noble gas. Eleven electron barriers with those metals, seven of them Cr's, were then 0.77 eV off, or 0.43 without Cr on BN, which was 2.2 eV too low. Three more were stopped unfinished.", "properties": {"electron barrier": {"bar": "missed, with an error in a change of substrate of 0.63 eV, against a bar of 0.40 and 1.31 for predicting no change", "least_change_taken_as_resolved": "0.65 eV"}, "hole barrier": {"bar": "missed, with an error in a change of substrate of 0.80 eV, against a bar of 0.40 and 1.71 for predicting no change", "least_change_taken_as_resolved": "0.8 eV"}}, "failed": {"a barrier's change between two metals on one substrate": "an error of 0.44 eV, against a bar of 0.40 and 0.38 for predicting no change", "work of separation": "an error in a change of 1.04 J/m², against a bar of 0.45 and 0.54 for predicting no change"}}, "known_limit": "Against measurements of liquid metals on crystals with a gap, this method's works of separation did worse than predicting no change. They are those of ideal, clean faces, and can be many times the measured ones, above all on diamond, SiC and nitrides.", "warnings": ["Only those faces of As₂O₅ that have small cells were tried, so it may have one of lower energy.", "Nothing tests how far the two crystals would react in time, or whether this interface could be grown. Other faces, endings or oxygen contents can give very different values."], "caution": "Some of these results are doubtful; see the notes after them.", "substrate": {"formula": "As2O5", "space_group": "P2_12_12_1", "lattice_lengths_A": [4.635, 8.477, 8.655], "face": "(100)", "cells_in_the_ending": 1, "outer_planes_before_relaxing": "AsO, O₂ at 0.9 Å, AsO₂ at 1.3 Å, AsO₂ at 2.2 Å (the cut goes through a plane of As₂O₃, and leaves it partly filled, with AsO)", "on_the_relaxed_bare_face": "each element's outermost atom lies at a depth of 0.0 Å for O and 0.2 Å for As", "hse06_gap_eV": 3.79, "r2scan_rvv10_gap_without_spin_orbit_coupling_eV": 2.52, "spin_orbit_coupling_included": true, "bare_ionisation_energy_eV": 8.71, "bare_electron_affinity_eV": 4.92}, "film": {"formula": "TiTc", "space_group": "Pm-3m", "lattice_lengths_A": [3.088, 3.088, 3.088], "face": "(100)", "cells_in_the_ending": 1, "outer_planes_before_relaxing": "Ti, Tc at 1.5 Å", "on_the_relaxed_bare_face": "each element's outermost atom lies at a depth of 0.0 Å for Ti and 1.4 Å for Tc", "note": "The lattice lengths are the unstrained crystal's, and the bare levels the strained film's.", "bare_work_function_eV": 3.49}, "fit": "8 cells of TiTc(100) on 1 of As₂O₅(100), with [01-1] along [010], in 73.4 Å² and 176 atoms; the film is strained by −0.9% and −2.9% in the plane and +1.6% along its normal", "values": {"electron_barrier_eV": 0.03, "hole_barrier_eV": 3.76, "work_of_separation_J_per_m2": 6.23, "shortest_distance_across_A": 1.9, "interface_dipole_eV": -1.46}, "standard_errors": {"electron_barrier_eV": 0.2, "hole_barrier_eV": 0.2, "interface_dipole_eV": 0.2}, "definitions": {"electron_barrier_eV": "The substrate's conduction edge less the Fermi level.", "hole_barrier_eV": "The Fermi level less the substrate's valence edge.", "work_of_separation_J_per_m2": "The energy to part the interface into two relaxed slabs, with the film still strained.", "shortest_distance_across_A": "The shortest distance between an atom of the substrate and one of the film.", "interface_dipole_eV": "How far joining raises the film's levels against the substrate's, from where a common vacuum level puts them.", "standard_errors": "Rough allowances for tied endings, a field in a slab, charge in r²SCAN's bands or a semimetal's gap on the k-mesh. They aren't statistical, and leave out the method's own error."}, "search": ["the learned potential PET-MAD, with D3's dispersion, relaxed 48 placings of 6 pairs of endings, and has a work of separation of 6.30 J/m² for this one", "As₂O₅ ends, before relaxing and in one cell of its face, in AsO, O₂ at 0.9 Å, AsO₂ at 1.3 Å, AsO₂ at 2.2 Å (the cut goes through a plane of As₂O₃, and leaves it partly filled, with AsO)", "TiTc ends, before relaxing and in one cell of its face, in Ti, Tc at 1.5 Å"], "other_endings": ["in the same DFT with As₂O₅ ending in AsO, AsO₂ at 1.2 Å, O at 1.4 Å, O at 1.8 Å (the cut goes through a plane of As₂O₃, and leaves it partly filled, with AsO), which ranks 0.70 J/m² behind: electron barrier 0.00 eV, hole barrier 3.79 eV, dipole −1.84 eV and work of separation 5.51 J/m², with a bare ionisation energy of 9.12 eV for As₂O₅ and Ti–O nearest across (its joined cell's furthest atom, of O, moved 3.06 Å; less sure, for charge in r²SCAN's own bands, a negative barrier, a rearranged joined cell and the start of a reaction or of mixing)"], "bonding": "shortest distance across 1.90 Å (Ti–O, the film's atom first); contacts within 1.17 times their covalent radii and 0.7 Å of both atoms' shortest: Ti–O 28.6 per nm² at 1.90–2.29 Å, Tc–O 6.8 per nm² at 2.17–2.21 Å, Ti–As 4.1 per nm² at 2.46–2.71 Å, Tc–As 1.4 per nm² at 2.71 Å", "structure": {"cell_A": [[8.477, 0.0, 0.0], [0.0, 8.655, 0.0], [0.0, 0.0, 44.8]], "symbols": "As O O O As O O O O As As O O O O O O As As O O O O As As O O O O O O As As O O O O As As O O O O O O As As O O O O As As O O O O O O As As O O O O As As O O O O O O As As O O O O As As O O O O O O As As O O O O As As O O O O O O As As O O O O As O O O As Tc Ti Tc Ti Tc Ti Tc Ti Tc Ti Tc Ti Tc Ti Tc Ti Tc Ti Tc Ti Tc Ti Tc Ti Tc Ti Tc Ti Tc Ti Tc Ti Tc Ti Tc Ti Tc Ti Tc Ti Tc Ti Tc Ti Tc Ti Tc Ti Tc Ti Tc Ti Tc Ti Tc Ti Tc Ti Tc Ti Tc Ti Tc Ti", "substrate_atoms": 112, "positions_from_the_learned_potential_A": [[2.83, 0.75, 6.87], [7.44, 2.0, 6.68], [1.71, 2.0, 7.48], [4.3, 1.4, 7.71], [0.01, 1.77, 7.86], [2.44, 8.08, 8.02], [0.0, 0.09, 8.37], [4.94, 3.96, 8.86], [6.37, 4.11, 8.83], [4.61, 2.24, 9.16], [1.27, 7.92, 9.33], [5.04, 6.6, 8.96], [0.03, 2.79, 9.25], [6.1, 1.77, 9.77], [2.28, 6.56, 9.95], [8.32, 7.01, 9.93], [3.29, 2.23, 10.2], [7.11, 3.27, 10.32], [4.03, 6.77, 10.19], [1.48, 0.47, 10.52], [4.09, 8.48, 10.59], [8.38, 4.47, 10.95], [5.8, 3.84, 11.41], [8.2, 6.1, 11.38], [2.97, 0.87, 11.49], [7.62, 2.04, 11.54], [4.1, 5.81, 11.62], [6.59, 6.44, 11.79], [1.95, 2.17, 12.29], [4.44, 1.44, 12.39], [0.92, 6.42, 12.51], [5.52, 5.17, 12.6], [0.32, 1.86, 12.7], [2.67, 8.29, 12.76], [0.04, 0.21, 12.96], [4.28, 4.12, 13.44], [6.92, 4.7, 13.65], [4.52, 2.46, 13.74], [1.29, 7.8, 13.77], [5.16, 6.54, 13.83], [0.18, 2.88, 14.01], [6.15, 2.18, 14.16], [2.33, 6.5, 14.56], [8.29, 7.21, 14.71], [3.31, 2.22, 14.89], [7.19, 3.48, 14.95], [3.96, 6.78, 14.98], [1.56, 0.37, 15.07], [4.2, 8.45, 15.27], [8.44, 4.53, 15.76], [5.79, 3.96, 15.97], [8.2, 6.2, 16.06], [2.95, 0.85, 16.09], [7.55, 2.11, 16.14], [4.06, 5.78, 16.33], [6.56, 6.48, 16.48], [1.91, 2.15, 16.87], [4.42, 1.45, 17.02], [0.92, 6.44, 17.21], [5.53, 5.18, 17.27], [0.28, 1.87, 17.29], [2.68, 8.29, 17.38], [0.04, 0.21, 17.59], [4.28, 4.12, 18.08], [6.92, 4.7, 18.28], [4.52, 2.46, 18.37], [1.29, 7.8, 18.4], [5.16, 6.54, 18.46], [0.18, 2.88, 18.64], [6.15, 2.18, 18.79], [2.33, 6.5, 19.19], [8.29, 7.21, 19.34], [3.31, 2.22, 19.53], [7.19, 3.48, 19.58], [3.96, 6.78, 19.61], [1.56, 0.37, 19.7], [4.2, 8.45, 19.91], [8.46, 4.5, 20.42], [5.8, 4.05, 20.57], [8.21, 6.16, 20.65], [2.97, 0.86, 20.72], [7.55, 2.11, 20.87], [4.03, 5.84, 20.99], [6.59, 6.51, 21.09], [1.93, 2.35, 21.33], [4.5, 1.48, 21.59], [0.86, 6.45, 21.9], [5.51, 5.26, 21.87], [0.36, 1.94, 21.9], [2.69, 8.49, 22.14], [0.14, 0.49, 22.7], [4.38, 4.11, 22.73], [6.9, 4.77, 22.97], [4.45, 2.41, 22.99], [1.69, 8.61, 23.83], [5.15, 6.61, 23.12], [0.22, 3.02, 23.24], [6.14, 2.19, 23.51], [2.5, 6.74, 23.9], [0.25, 7.34, 24.37], [3.31, 2.04, 24.08], [7.2, 3.44, 24.06], [4.12, 6.05, 24.44], [1.57, 0.21, 26.1], [4.53, 7.39, 25.73], [0.79, 3.74, 26.79], [7.31, 1.39, 26.74], [0.85, 5.87, 23.67], [2.73, 6.0, 26.93], [5.85, 4.88, 25.77], [7.47, 6.21, 26.83], [4.7, 3.46, 26.09], [3.02, 6.06, 38.12], [3.02, 8.22, 36.7], [3.02, 6.05, 35.14], [3.02, 8.21, 33.56], [3.03, 6.05, 32.04], [3.03, 8.21, 30.44], [3.03, 6.07, 28.98], [3.03, 8.09, 27.05], [7.26, 6.06, 38.12], [7.26, 8.22, 36.7], [7.26, 6.05, 35.14], [7.26, 8.21, 33.56], [7.25, 6.04, 32.01], [7.29, 8.22, 30.47], [7.23, 6.02, 28.95], [7.4, 8.16, 27.31], [0.9, 3.89, 38.12], [0.9, 6.05, 36.7], [0.9, 3.89, 35.14], [0.9, 6.05, 33.56], [0.9, 3.88, 32.01], [0.89, 6.04, 30.5], [0.84, 3.9, 28.94], [0.86, 6.03, 27.41], [3.02, 1.73, 38.12], [3.02, 3.89, 36.7], [3.02, 1.72, 35.14], [3.02, 3.89, 33.56], [3.03, 1.72, 31.98], [3.02, 3.88, 30.46], [3.0, 1.69, 28.75], [2.8, 4.02, 27.45], [5.14, 3.89, 38.12], [5.14, 6.05, 36.7], [5.14, 3.89, 35.14], [5.14, 6.05, 33.56], [5.14, 3.88, 32.0], [5.15, 6.04, 30.47], [5.13, 3.84, 28.79], [5.16, 6.09, 27.27], [7.26, 1.73, 38.12], [7.26, 3.89, 36.7], [7.26, 1.72, 35.14], [7.26, 3.89, 33.56], [7.27, 1.73, 31.98], [7.24, 3.87, 30.45], [7.34, 1.72, 28.9], [7.23, 4.03, 27.03], [0.9, 8.22, 38.12], [0.9, 1.73, 36.7], [0.9, 8.21, 35.14], [0.9, 1.72, 33.56], [0.91, 8.21, 32.0], [0.93, 1.73, 30.43], [0.9, 8.18, 28.84], [0.94, 1.73, 27.13], [5.14, 8.22, 38.12], [5.14, 1.73, 36.7], [5.14, 8.21, 35.14], [5.14, 1.72, 33.56], [5.15, 8.22, 32.01], [5.15, 1.72, 30.42], [5.21, 8.18, 28.87], [5.38, 1.53, 27.46]], "relaxed_positions_A": [[2.83, 0.75, 6.87], [7.44, 2.0, 6.68], [1.71, 2.0, 7.48], [4.3, 1.4, 7.71], [0.01, 1.77, 7.86], [2.44, 8.08, 8.02], [0.0, 0.09, 8.37], [4.94, 3.96, 8.86], [6.37, 4.11, 8.83], [4.61, 2.24, 9.16], [1.27, 7.92, 9.33], [5.04, 6.6, 8.96], [0.03, 2.79, 9.25], [6.1, 1.77, 9.77], [2.28, 6.56, 9.95], [8.32, 7.01, 9.93], [3.29, 2.23, 10.2], [7.11, 3.27, 10.32], [4.03, 6.77, 10.19], [1.48, 0.47, 10.52], [4.09, 8.48, 10.59], [8.38, 4.47, 10.95], [5.8, 3.84, 11.41], [8.2, 6.1, 11.38], [2.97, 0.87, 11.49], [7.62, 2.04, 11.54], [4.1, 5.81, 11.62], [6.59, 6.44, 11.79], [1.95, 2.17, 12.29], [4.44, 1.44, 12.39], [0.92, 6.42, 12.51], [5.52, 5.17, 12.6], [0.32, 1.86, 12.7], [2.67, 8.29, 12.76], [0.04, 0.21, 12.96], [4.28, 4.12, 13.44], [6.92, 4.7, 13.65], [4.52, 2.46, 13.74], [1.29, 7.8, 13.77], [5.16, 6.54, 13.83], [0.18, 2.88, 14.01], [6.15, 2.18, 14.16], [2.33, 6.5, 14.56], [8.29, 7.21, 14.71], [3.31, 2.22, 14.89], [7.19, 3.48, 14.95], [3.96, 6.78, 14.98], [1.56, 0.37, 15.07], [4.2, 8.45, 15.27], [8.44, 4.53, 15.76], [5.79, 3.96, 15.97], [8.2, 6.2, 16.06], [2.95, 0.85, 16.09], [7.55, 2.11, 16.14], [4.06, 5.78, 16.33], [6.56, 6.48, 16.48], [1.91, 2.15, 16.87], [4.42, 1.45, 17.02], [0.92, 6.44, 17.21], [5.53, 5.18, 17.27], [0.28, 1.87, 17.29], [2.68, 8.29, 17.38], [0.04, 0.21, 17.59], [4.28, 4.12, 18.08], [6.92, 4.7, 18.28], [4.52, 2.46, 18.37], [1.29, 7.8, 18.4], [5.16, 6.54, 18.46], [0.18, 2.88, 18.64], [6.15, 2.18, 18.79], [2.33, 6.5, 19.19], [8.29, 7.21, 19.34], [3.31, 2.22, 19.53], [7.19, 3.48, 19.58], [3.96, 6.78, 19.61], [1.56, 0.37, 19.7], [4.2, 8.45, 19.91], [8.44, 4.51, 20.36], [5.82, 4.02, 20.61], [8.21, 6.17, 20.67], [2.98, 0.87, 20.72], [7.52, 2.12, 20.78], [4.07, 5.81, 20.98], [6.62, 6.51, 21.16], [1.93, 2.25, 21.41], [4.48, 1.51, 21.56], [0.94, 6.34, 21.83], [5.54, 5.22, 21.94], [0.33, 1.92, 21.82], [2.65, 8.42, 22.07], [0.13, 0.36, 22.4], [4.37, 4.05, 22.74], [6.98, 4.68, 22.93], [4.5, 2.35, 23.02], [1.59, 8.63, 23.56], [5.15, 6.48, 23.19], [0.29, 2.87, 23.24], [6.18, 2.11, 23.44], [2.53, 6.72, 23.84], [0.24, 7.33, 24.14], [3.44, 1.88, 24.16], [7.27, 3.38, 24.09], [4.08, 6.01, 24.52], [1.11, -0.29, 26.88], [4.45, 7.29, 25.75], [0.85, 3.62, 26.86], [7.32, 1.65, 26.92], [0.93, 5.85, 23.63], [2.56, 5.95, 26.85], [6.15, 4.85, 25.92], [7.42, 6.56, 26.94], [4.81, 3.58, 26.22], [3.04, 6.09, 38.27], [3.04, 8.25, 36.84], [3.04, 6.08, 35.29], [3.04, 8.25, 33.71], [3.05, 6.09, 32.14], [3.06, 8.24, 30.57], [3.06, 6.11, 28.98], [3.15, 7.98, 27.2], [7.28, 6.09, 38.27], [7.28, 8.25, 36.84], [7.28, 6.08, 35.29], [7.28, 8.25, 33.71], [7.27, 6.08, 32.15], [7.29, 8.26, 30.62], [7.28, 6.07, 29.06], [7.38, 8.38, 27.5], [0.92, 3.93, 38.27], [0.92, 6.09, 36.84], [0.92, 3.92, 35.29], [0.92, 6.08, 33.71], [0.92, 3.92, 32.15], [0.91, 6.08, 30.61], [0.87, 3.93, 29.05], [0.8, 6.28, 27.47], [3.04, 1.76, 38.27], [3.04, 3.92, 36.84], [3.04, 1.76, 35.29], [3.04, 3.92, 33.71], [3.04, 1.76, 32.14], [3.04, 3.94, 30.57], [3.02, 1.73, 28.9], [2.76, 4.05, 27.5], [5.16, 3.93, 38.27], [5.16, 6.09, 36.84], [5.16, 3.92, 35.29], [5.16, 6.08, 33.71], [5.16, 3.92, 32.14], [5.17, 6.07, 30.54], [5.12, 3.9, 28.9], [5.44, 6.11, 27.29], [7.28, 1.76, 38.27], [7.28, 3.92, 36.84], [7.28, 1.76, 35.29], [7.28, 3.92, 33.71], [7.28, 1.76, 32.16], [7.26, 3.91, 30.57], [7.31, 1.76, 29.1], [7.31, 3.72, 27.27], [0.92, 8.25, 38.27], [0.92, 1.76, 36.84], [0.92, 8.25, 35.29], [0.92, 1.76, 33.71], [0.93, 8.25, 32.15], [0.95, 1.77, 30.58], [0.94, 8.25, 29.06], [1.03, 1.66, 27.39], [5.16, 8.25, 38.27], [5.16, 1.76, 36.84], [5.16, 8.25, 35.29], [5.16, 1.76, 33.71], [5.16, 8.24, 32.15], [5.14, 1.76, 30.6], [5.19, 8.24, 28.97], [5.25, 1.59, 27.59]], "largest_force_eV_per_A": 0.044}, "notes_on_the_results": {"warnings": ["As₂O₅'s bare levels, and so the dipole, are those of its partly filled plane, and may be far from a real surface's. So may the line-up, where the crystals hardly bond.", "The Fermi level has reached r²SCAN's own conduction band, whose carriers hold it back, so the barriers are less sure. The edges are read just behind the relaxed atoms.", "The joined cell has rearranged, moving an atom of O in As₂O₅ by 3.2 Å, and another search could end elsewhere.", "The crystals have begun to react or mix, and the values include that. These atoms have lost at least half of their shortest bonds to their own crystal, and are bonded to the other: 6 O of As₂O₅ (from As to Ti) and 1 As of As₂O₅ (from O to Ti).", "Alone, the slab of As₂O₅ has rearranged, moving an atom of O by 1.9 Å. Its bare levels are that slab's, and the work is measured against it."]}, "run_times": ["structure search with the learned potential PET-MAD and D3 (176 atoms): 957 s on 16 vCPUs (AMD EPYC).", "r²SCAN+rVV10 potentials and edges of a bulk crystal in our DFT code (28 atoms): 23 s on 16 vCPUs (Intel Xeon).", "HSE06 band edges of a bulk crystal in our DFT code (28 atoms): 14 s on 60 vCPUs (AMD EPYC).", "r²SCAN+rVV10 relaxation of a slab in our DFT code, 5 runs (64 to 176 atoms): 52 to 595 s each on 16 vCPUs (AMD EPYC, Intel Xeon).", "r²SCAN+rVV10 single point of a slab in our DFT code, 5 runs (64 to 176 atoms): 28 to 514 s each on 16 vCPUs (AMD EPYC)."]}